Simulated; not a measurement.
{"material": "P4₂/mnm RuO₂(110) on C222₁ Y₃TaO₇(110)", "family": "metals on semiconductors and insulators", "design": {"substrate": "Y3TaO7", "film": "RuO2", "fit": 1}, "method": "One abrupt interface between two stoichiometric slabs in vacuum, at 0 K, with the film strained to the substrate. Indices are on the axes of each space group's standard setting. Each crystal was relaxed beforehand in r²SCAN+rVV10 in VASP. The learned potential PET-MAD ranked its faces and endings, and with D3 chose the arrangement, and but for magnetic metals and some other magnets set the film's thinning and inner displacements and each slab's far face, which DFT holds as they are. r²SCAN+rVV10 in our DFT code (PAW, 480 eV, dipole correction) relaxed up to 6 Å on each side of the interface, and the same atoms of each slab alone, for up to three pairs of endings. The values are those of the pair with the highest work of separation less the cost of its two cuts, which is the potential's less what the bare slabs gain in DFT. Band edges are those of the unstrained bulk crystals in HSE06, plus any spin–orbit shift from r²SCAN in VASP, lined up by the atoms' potentials in each slab's middle, and followed to the interface along any field there.", "check_against_measurements": {"summary": "The barriers were compared with published measurements on 249 pairs, whatever face was measured and with a pair's two barriers related by its measured gap, and were 0.45 eV off for electrons and 0.53 for holes (root mean square), with the largest misses on wide gaps. Their differences between two substrates under one metal beat predicting none, though for electrons only narrowly without the gaps of over 5 eV, but those between two metals on one substrate didn't: they were 0.44 eV off against 0.38, though 70% of those measured at 0.2 eV or more had the right sign. The works were compared with those of 62 pairs, mostly from liquid drops on ceramics or glass and then raised by 28% (the median by which the solid metals' calculated surface energies exceed their liquids' measured surface tensions), and were 0.76 J/m² too high on average, most of all on nitrides, SiC and diamond, and their differences were worse than predicting none (1.04 against 0.54 J/m²). The dipole is unchecked. Where two metals' barriers were calculated to differ by 0.65 eV or more, the measured difference was typically a third of that, so a ranking of metals is the calculation's, and may not hold in real contacts. The 25 electron barriers that were calculated at 0.6 eV or less, with 1.5 eV or more for holes, were 0.5 eV too low on average. About a fifth of the library was added after this comparison: most of its magnets, ordered alloys and semimetals, every crystal of over 24 atoms, and those with Pr, Nd or a noble gas. Eleven electron barriers with those metals, seven of them Cr's, were then 0.77 eV off, or 0.43 without Cr on BN, which was 2.2 eV too low. Three more were stopped unfinished.", "properties": {"electron barrier": {"bar": "missed, with an error in a change of substrate of 0.63 eV, against a bar of 0.40 and 1.31 for predicting no change", "least_change_taken_as_resolved": "0.65 eV"}, "hole barrier": {"bar": "missed, with an error in a change of substrate of 0.80 eV, against a bar of 0.40 and 1.71 for predicting no change", "least_change_taken_as_resolved": "0.8 eV"}}, "failed": {"a barrier's change between two metals on one substrate": "an error of 0.44 eV, against a bar of 0.40 and 0.38 for predicting no change", "work of separation": "an error in a change of 1.04 J/m², against a bar of 0.45 and 0.54 for predicting no change"}}, "known_limit": "Against measurements of liquid metals on crystals with a gap, this method's works of separation did worse than predicting no change. They are those of ideal, clean faces, and can be many times the measured ones, above all on diamond, SiC and nitrides.", "warnings": ["Nothing tests how far the two crystals would react in time, or whether this interface could be grown. Other faces, endings or oxygen contents can give very different values."], "caution": "Some of these results are doubtful; see the notes after them.", "substrate": {"formula": "Y3TaO7", "space_group": "C222_1", "lattice_lengths_A": [7.451, 10.467, 7.424], "face": "(110)", "cells_in_the_ending": 1, "outer_planes_before_relaxing": "O₃, Y₂ at 0.9 Å, Y₂ at 1.2 Å, O₃ at 1.9 Å (the cut goes through a plane of O₄, and leaves it partly filled, with O₃)", "on_the_relaxed_bare_face": "each element's outermost atom lies at a depth of 0.0 Å for O, 0.7 Å for Y and 4.0 Å for Ta", "hse06_gap_eV": 5.07, "r2scan_rvv10_gap_without_spin_orbit_coupling_eV": 4.06, "spin_orbit_coupling_included": true, "bare_ionisation_energy_eV": 7.09, "bare_electron_affinity_eV": 2.03}, "film": {"formula": "RuO2", "space_group": "P4_2/mnm", "lattice_lengths_A": [4.469, 4.469, 3.11], "face": "(110)", "cells_in_the_ending": 1, "outer_planes_before_relaxing": "O, Ru₂O₂ at 1.2 Å, O at 2.5 Å", "on_the_relaxed_bare_face": "each element's outermost atom lies at a depth of 0.0 Å for O and 1.4 Å for Ru", "note": "The lattice lengths are the unstrained crystal's, and the bare levels the strained film's.", "bare_work_function_eV": 5.63}, "fit": "5 cells of RuO₂(110) on 2 of Y₃TaO₇(110), with [1-10] along [1-10], in 95.4 Å² and 252 atoms; the film is strained by +1.7% and −4.5% in the plane and +2.0% along its normal", "values": {"electron_barrier_eV": 3.29, "hole_barrier_eV": 1.78, "work_of_separation_J_per_m2": 1.7, "shortest_distance_across_A": 1.88, "interface_dipole_eV": 0.31}, "standard_errors": {}, "definitions": {"electron_barrier_eV": "The substrate's conduction edge less the Fermi level.", "hole_barrier_eV": "The Fermi level less the substrate's valence edge.", "work_of_separation_J_per_m2": "The energy to part the interface into two relaxed slabs, with the film still strained.", "shortest_distance_across_A": "The shortest distance between an atom of the substrate and one of the film.", "interface_dipole_eV": "How far joining raises the film's levels against the substrate's, from where a common vacuum level puts them."}, "search": ["the learned potential PET-MAD, with D3's dispersion, relaxed 32 placings of 2 pairs of endings, and has a work of separation of 1.64 J/m² for this one", "Y₃TaO₇ ends, before relaxing and in one cell of its face, in O₃, Y₂ at 0.9 Å, Y₂ at 1.2 Å, O₃ at 1.9 Å (the cut goes through a plane of O₄, and leaves it partly filled, with O₃)", "RuO₂ ends, before relaxing and in one cell of its face, in O, Ru₂O₂ at 1.2 Å, O at 2.5 Å"], "other_endings": ["in the same DFT with Y₃TaO₇ ending in O, O₃ at 1.5 Å, Y₂Ta₂ at 1.9 Å, O₃ at 2.3 Å (the cut goes through a plane of O₂, and leaves it partly filled, with O), which ranks 0.23 J/m² behind: electron barrier 3.06 eV, hole barrier 2.00 eV, dipole +0.38 eV and work of separation 1.47 J/m², with a bare ionisation energy of 7.25 eV for Y₃TaO₇ and Ru–O nearest across (its joined cell's furthest atom, of O, moved 0.83 Å; less sure, for a rearranged bare slab)"], "bonding": "shortest distance across 1.88 Å (Ru–O, the film's atom first); contacts within 1.17 times their covalent radii and 0.7 Å of both atoms' shortest: Ru–O 4.2 per nm² at 1.88–2.03 Å, O–Y 11.5 per nm² at 2.26–2.88 Å, Ru–Y 1.0 per nm² at 3.10 Å", "structure": {"cell_A": [[6.424, 0.0, 0.0], [0.0, 14.849, 0.0], [0.0, 0.0, 44.8]], "symbols": "O O O O Ta Y Y Ta O O O O O O O Y Y Y Y O O O O O O O Ta Y Y Ta O O O O O O O Y Y Y Y O O O O O O O Ta Y Y Ta O O O O O O O Y Y Y Y O O O O O O O Ta Y Y Ta O O O O O O O Y Y Y Y O O O O O O O Ta Y Y Ta O O O O O O O Y Y Y Y O O O O O O O Ta Y Y Ta O O O O O O O Y Y Y Y O O O O Ru Ru O O O O Ru Ru O O O O Ru Ru O O O O Ru Ru O O O O Ru Ru O O O O Ru Ru O O O O Ru Ru O O O O Ru Ru O O O O Ru Ru O O O O Ru Ru O O O O Ru Ru O O O O Ru Ru O O O O Ru Ru O O O O Ru Ru O O O O Ru Ru O O O O Ru Ru O O O O Ru Ru O O O O Ru Ru O O O O Ru Ru O O O O Ru Ru O O O", "substrate_atoms": 132, "positions_from_the_learned_potential_A": [[3.73, 2.91, 7.02], [6.21, 7.15, 8.18], [3.83, 5.58, 8.28], [6.27, 4.0, 8.19], [4.36, 3.65, 8.49], [0.97, 1.96, 8.63], [1.39, 5.59, 8.63], [4.41, 14.79, 8.81], [2.57, 0.38, 8.46], [5.03, 1.82, 9.16], [2.39, 3.6, 9.24], [4.41, 7.16, 10.66], [4.54, 3.87, 10.69], [1.07, 1.75, 10.75], [1.11, 5.65, 10.81], [5.36, 1.85, 11.48], [2.41, 3.73, 11.48], [2.11, 14.85, 11.93], [5.49, 5.47, 11.89], [3.31, 1.87, 12.5], [3.4, 5.57, 12.56], [6.32, 0.19, 12.76], [6.19, 3.4, 12.86], [1.99, 7.24, 14.26], [5.91, 5.57, 14.34], [1.94, 4.02, 14.41], [0.06, 3.71, 14.74], [3.05, 1.91, 14.75], [3.49, 5.62, 14.75], [0.05, 0.0, 14.76], [4.6, 0.31, 15.09], [0.63, 1.86, 15.16], [4.55, 3.52, 15.24], [0.35, 7.12, 16.64], [0.22, 3.9, 16.74], [3.14, 1.86, 16.94], [3.22, 5.57, 17.0], [1.03, 1.8, 17.57], [4.43, 3.71, 17.63], [4.21, 0.0, 17.94], [1.19, 5.51, 18.0], [5.42, 1.86, 18.57], [5.5, 5.57, 18.63], [2.0, 0.19, 18.83], [1.87, 3.4, 18.93], [4.06, 7.2, 20.3], [1.62, 5.56, 20.26], [4.13, 3.97, 20.35], [2.24, 3.73, 20.78], [5.15, 1.96, 20.86], [5.65, 5.62, 20.79], [2.17, 0.01, 20.86], [0.24, 0.38, 21.19], [2.74, 1.85, 21.34], [0.36, 3.56, 21.26], [1.84, 6.69, 22.56], [2.62, 4.02, 22.78], [5.45, 2.29, 23.04], [5.52, 5.49, 23.02], [3.44, 2.14, 23.92], [0.41, 3.84, 23.61], [6.35, 0.18, 23.76], [3.41, 5.87, 23.89], [1.34, 1.97, 24.78], [1.51, 5.24, 24.99], [4.14, 0.24, 23.63], [3.73, 10.34, 7.02], [6.21, 14.58, 8.18], [3.83, 13.0, 8.28], [6.27, 11.42, 8.19], [4.36, 11.08, 8.49], [0.97, 9.38, 8.63], [1.39, 13.02, 8.63], [4.41, 7.37, 8.81], [2.57, 7.81, 8.46], [5.03, 9.25, 9.16], [2.39, 11.03, 9.24], [4.41, 14.58, 10.66], [4.54, 11.3, 10.69], [1.07, 9.17, 10.75], [1.11, 13.08, 10.81], [5.36, 9.28, 11.48], [2.41, 11.15, 11.48], [2.11, 7.42, 11.93], [5.49, 12.89, 11.89], [3.31, 9.29, 12.5], [3.4, 12.99, 12.56], [6.32, 7.61, 12.76], [6.19, 10.83, 12.86], [1.99, 14.66, 14.26], [5.91, 12.99, 14.34], [1.94, 11.44, 14.41], [0.06, 11.14, 14.74], [3.05, 9.33, 14.75], [3.49, 13.05, 14.75], [0.05, 7.42, 14.76], [4.6, 7.73, 15.09], [0.63, 9.28, 15.16], [4.55, 10.95, 15.24], [0.35, 14.54, 16.64], [0.22, 11.32, 16.74], [3.14, 9.28, 16.94], [3.22, 12.99, 17.0], [1.03, 9.23, 17.57], [4.43, 11.14, 17.63], [4.21, 7.42, 17.94], [1.19, 12.94, 18.0], [5.42, 9.28, 18.57], [5.5, 12.99, 18.63], [2.0, 7.61, 18.83], [1.87, 10.83, 18.93], [4.08, 14.68, 20.35], [1.59, 12.99, 20.26], [4.07, 11.45, 20.56], [2.18, 11.14, 20.77], [5.09, 9.33, 20.97], [5.64, 13.08, 20.81], [2.18, 7.42, 20.84], [0.22, 7.81, 21.07], [2.67, 9.29, 21.2], [0.32, 11.02, 21.33], [2.04, 14.07, 22.54], [2.51, 11.23, 23.09], [5.66, 9.65, 23.19], [5.5, 12.98, 23.01], [3.58, 9.45, 24.12], [0.32, 11.41, 23.67], [6.41, 7.54, 23.59], [3.41, 13.18, 24.07], [1.7, 8.33, 24.86], [1.28, 13.52, 24.95], [4.17, 7.71, 23.05], [1.67, 2.14, 37.78], [4.88, 2.14, 36.44], [1.67, 3.62, 36.63], [3.63, 3.62, 36.6], [6.14, 3.62, 36.61], [1.67, 2.14, 35.3], [4.89, 2.14, 34.57], [1.67, 2.14, 33.35], [4.89, 3.62, 33.31], [0.4, 3.62, 33.33], [2.94, 3.62, 33.33], [4.89, 2.14, 32.04], [1.68, 2.14, 31.39], [4.87, 2.13, 30.09], [1.67, 3.61, 30.09], [3.62, 3.62, 30.1], [6.15, 3.62, 30.08], [1.68, 2.13, 28.77], [4.8, 2.11, 28.16], [1.57, 2.08, 26.8], [4.82, 3.63, 26.92], [0.34, 3.62, 26.89], [2.85, 3.6, 26.8], [4.8, 2.11, 25.71], [1.67, 5.11, 37.78], [4.88, 5.11, 36.44], [1.67, 6.59, 36.63], [3.63, 6.59, 36.6], [6.14, 6.59, 36.61], [1.67, 5.11, 35.3], [4.89, 5.11, 34.57], [1.67, 5.11, 33.35], [4.89, 6.59, 33.31], [0.4, 6.59, 33.33], [2.94, 6.59, 33.33], [4.89, 5.11, 32.04], [1.68, 5.11, 31.39], [4.88, 5.12, 30.09], [1.68, 6.61, 30.09], [3.62, 6.61, 30.09], [6.16, 6.61, 30.07], [1.68, 5.11, 28.82], [4.84, 5.15, 28.16], [1.62, 5.13, 26.87], [4.89, 6.65, 26.89], [0.39, 6.67, 26.9], [2.93, 6.63, 26.79], [4.79, 5.1, 25.62], [1.67, 8.08, 37.78], [4.88, 8.08, 36.44], [1.67, 9.56, 36.63], [3.63, 9.56, 36.6], [6.14, 9.56, 36.61], [1.67, 8.08, 35.3], [4.89, 8.08, 34.57], [1.67, 8.08, 33.35], [4.89, 9.56, 33.31], [0.4, 9.56, 33.33], [2.94, 9.56, 33.33], [4.89, 8.08, 32.04], [1.68, 8.08, 31.39], [4.89, 8.1, 30.08], [1.68, 9.52, 30.12], [3.61, 9.54, 30.17], [6.17, 9.56, 30.11], [1.72, 8.1, 28.76], [4.87, 8.19, 28.12], [1.69, 8.15, 26.8], [4.97, 9.73, 26.86], [0.49, 9.68, 26.94], [2.99, 9.7, 26.64], [5.0, 8.2, 25.6], [1.67, 11.05, 37.78], [4.88, 11.05, 36.44], [1.67, 12.53, 36.63], [3.63, 12.53, 36.6], [6.14, 12.53, 36.61], [1.67, 11.05, 35.3], [4.89, 11.05, 34.57], [1.67, 11.05, 33.35], [4.89, 12.53, 33.31], [0.4, 12.53, 33.33], [2.94, 12.53, 33.33], [4.89, 11.05, 32.04], [1.68, 11.05, 31.39], [4.87, 11.03, 30.16], [1.67, 12.55, 30.14], [3.61, 12.53, 30.18], [6.15, 12.53, 30.11], [1.76, 11.05, 28.92], [4.77, 11.03, 28.27], [1.72, 11.15, 27.05], [4.91, 12.38, 26.88], [0.33, 12.44, 27.12], [3.01, 12.47, 26.48], [5.02, 11.1, 25.33], [1.67, 14.02, 37.78], [4.88, 14.02, 36.44], [1.67, 0.65, 36.63], [3.63, 0.65, 36.6], [6.14, 0.65, 36.61], [1.67, 14.02, 35.3], [4.89, 14.02, 34.57], [1.67, 14.02, 33.35], [4.89, 0.65, 33.31], [0.4, 0.65, 33.33], [2.94, 0.66, 33.33], [4.89, 14.02, 32.04], [1.68, 14.02, 31.39], [4.87, 14.0, 30.1], [1.67, 0.66, 30.08], [3.61, 0.65, 30.11], [6.15, 0.64, 30.07], [1.74, 13.99, 28.82], [4.78, 13.91, 28.16], [1.59, 13.89, 26.86], [4.81, 0.57, 26.92], [0.34, 0.56, 26.92], [2.84, 0.56, 26.74], [4.98, 13.89, 25.69]], "relaxed_positions_A": [[3.73, 2.91, 7.02], [6.21, 7.15, 8.18], [3.83, 5.58, 8.28], [6.27, 4.0, 8.19], [4.36, 3.65, 8.49], [0.97, 1.96, 8.63], [1.39, 5.59, 8.63], [4.41, 14.79, 8.81], [2.57, 0.38, 8.46], [5.03, 1.82, 9.16], [2.39, 3.6, 9.24], [4.41, 7.16, 10.66], [4.54, 3.87, 10.69], [1.07, 1.75, 10.75], [1.11, 5.65, 10.81], [5.36, 1.85, 11.48], [2.41, 3.73, 11.48], [2.11, 14.85, 11.93], [5.49, 5.47, 11.89], [3.31, 1.87, 12.5], [3.4, 5.57, 12.56], [6.32, 0.19, 12.76], [6.19, 3.4, 12.86], [1.99, 7.24, 14.26], [5.91, 5.57, 14.34], [1.94, 4.02, 14.41], [0.06, 3.71, 14.74], [3.05, 1.91, 14.75], [3.49, 5.62, 14.75], [0.05, 0.0, 14.76], [4.6, 0.31, 15.09], [0.63, 1.86, 15.16], [4.55, 3.52, 15.24], [0.35, 7.12, 16.64], [0.22, 3.9, 16.74], [3.14, 1.86, 16.94], [3.22, 5.57, 17.0], [1.03, 1.8, 17.57], [4.43, 3.71, 17.63], [4.21, 0.0, 17.94], [1.19, 5.51, 18.0], [5.42, 1.86, 18.57], [5.5, 5.57, 18.63], [2.0, 0.19, 18.83], [1.87, 3.4, 18.93], [4.06, 7.21, 20.31], [1.63, 5.56, 20.28], [4.13, 3.98, 20.35], [2.24, 3.73, 20.76], [5.15, 1.96, 20.84], [5.65, 5.62, 20.78], [2.17, 0.02, 20.84], [0.25, 0.4, 21.19], [2.74, 1.86, 21.35], [0.36, 3.56, 21.26], [1.83, 6.69, 22.56], [2.61, 4.04, 22.78], [5.47, 2.3, 23.05], [5.52, 5.51, 23.03], [3.45, 2.15, 23.88], [0.42, 3.86, 23.59], [6.37, 0.2, 23.7], [3.41, 5.89, 23.87], [1.35, 2.01, 24.78], [1.49, 5.27, 24.98], [4.17, 0.25, 23.63], [3.73, 10.34, 7.02], [6.21, 14.58, 8.18], [3.83, 13.0, 8.28], [6.27, 11.42, 8.19], [4.36, 11.08, 8.49], [0.97, 9.38, 8.63], [1.39, 13.02, 8.63], [4.41, 7.37, 8.81], [2.57, 7.81, 8.46], [5.03, 9.25, 9.16], [2.39, 11.03, 9.24], [4.41, 14.58, 10.66], [4.54, 11.3, 10.69], [1.07, 9.17, 10.75], [1.11, 13.08, 10.81], [5.36, 9.28, 11.48], [2.41, 11.15, 11.48], [2.11, 7.42, 11.93], [5.49, 12.89, 11.89], [3.31, 9.29, 12.5], [3.4, 12.99, 12.56], [6.32, 7.61, 12.76], [6.19, 10.83, 12.86], [1.99, 14.66, 14.26], [5.91, 12.99, 14.34], [1.94, 11.44, 14.41], [0.06, 11.14, 14.74], [3.05, 9.33, 14.75], [3.49, 13.05, 14.75], [0.05, 7.42, 14.76], [4.6, 7.73, 15.09], [0.63, 9.28, 15.16], [4.55, 10.95, 15.24], [0.35, 14.54, 16.64], [0.22, 11.32, 16.74], [3.14, 9.28, 16.94], [3.22, 12.99, 17.0], [1.03, 9.23, 17.57], [4.43, 11.14, 17.63], [4.21, 7.42, 17.94], [1.19, 12.94, 18.0], [5.42, 9.28, 18.57], [5.5, 12.99, 18.63], [2.0, 7.61, 18.83], [1.87, 10.83, 18.93], [4.09, 14.69, 20.36], [1.6, 13.0, 20.28], [4.06, 11.47, 20.58], [2.17, 11.14, 20.76], [5.09, 9.33, 20.94], [5.64, 13.08, 20.8], [2.17, 7.43, 20.83], [0.21, 7.82, 21.07], [2.67, 9.29, 21.22], [0.31, 11.03, 21.33], [2.05, 14.09, 22.55], [2.5, 11.25, 23.1], [5.66, 9.65, 23.2], [5.51, 13.0, 23.02], [3.57, 9.45, 24.1], [0.31, 11.41, 23.65], [6.4, 7.55, 23.57], [3.42, 13.18, 24.03], [1.72, 8.3, 24.86], [1.31, 13.6, 24.96], [4.17, 7.72, 23.04], [1.64, 2.15, 37.78], [4.86, 2.15, 36.44], [1.64, 3.63, 36.63], [3.6, 3.63, 36.6], [6.12, 3.63, 36.6], [1.65, 2.15, 35.3], [4.86, 2.15, 34.57], [1.65, 2.15, 33.35], [4.86, 3.63, 33.3], [0.38, 3.64, 33.33], [2.92, 3.64, 33.33], [4.86, 2.15, 32.04], [1.65, 2.15, 31.39], [4.85, 2.16, 30.09], [1.65, 3.63, 30.08], [3.57, 3.64, 30.1], [6.15, 3.63, 30.08], [1.65, 2.14, 28.76], [4.78, 2.13, 28.17], [1.55, 2.11, 26.8], [4.79, 3.65, 26.94], [0.31, 3.65, 26.88], [2.82, 3.62, 26.8], [4.74, 2.13, 25.73], [1.64, 5.12, 37.78], [4.86, 5.12, 36.44], [1.64, 6.6, 36.63], [3.6, 6.6, 36.6], [6.12, 6.6, 36.6], [1.65, 5.12, 35.3], [4.86, 5.12, 34.57], [1.65, 5.12, 33.35], [4.86, 6.6, 33.3], [0.38, 6.61, 33.33], [2.92, 6.61, 33.33], [4.86, 5.12, 32.04], [1.65, 5.12, 31.39], [4.86, 5.12, 30.1], [1.66, 6.61, 30.08], [3.6, 6.63, 30.1], [6.14, 6.62, 30.08], [1.65, 5.13, 28.8], [4.81, 5.16, 28.18], [1.59, 5.15, 26.85], [4.86, 6.67, 26.92], [0.36, 6.69, 26.91], [2.91, 6.65, 26.83], [4.74, 5.14, 25.65], [1.64, 8.09, 37.78], [4.86, 8.09, 36.44], [1.64, 9.57, 36.63], [3.6, 9.57, 36.6], [6.12, 9.57, 36.6], [1.65, 8.09, 35.3], [4.86, 8.09, 34.57], [1.65, 8.09, 33.35], [4.86, 9.57, 33.3], [0.38, 9.58, 33.33], [2.92, 9.58, 33.33], [4.86, 8.09, 32.04], [1.65, 8.09, 31.39], [4.87, 8.11, 30.08], [1.67, 9.54, 30.12], [3.58, 9.56, 30.15], [6.16, 9.58, 30.12], [1.68, 8.1, 28.77], [4.85, 8.21, 28.13], [1.65, 8.15, 26.79], [4.93, 9.77, 26.85], [0.45, 9.66, 26.91], [2.95, 9.69, 26.68], [4.96, 8.22, 25.63], [1.64, 11.06, 37.78], [4.86, 11.06, 36.44], [1.64, 12.54, 36.63], [3.6, 12.54, 36.6], [6.12, 12.54, 36.6], [1.65, 11.06, 35.3], [4.86, 11.06, 34.57], [1.65, 11.06, 33.35], [4.86, 12.54, 33.3], [0.38, 12.54, 33.33], [2.92, 12.55, 33.33], [4.86, 11.06, 32.04], [1.65, 11.06, 31.39], [4.86, 11.05, 30.17], [1.66, 12.56, 30.13], [3.57, 12.54, 30.16], [6.15, 12.54, 30.12], [1.68, 11.04, 28.92], [4.79, 11.05, 28.3], [1.68, 11.14, 27.06], [4.88, 12.37, 26.88], [0.32, 12.46, 27.07], [2.96, 12.47, 26.6], [4.97, 11.13, 25.31], [1.64, 14.03, 37.78], [4.86, 14.03, 36.44], [1.64, 0.66, 36.63], [3.6, 0.66, 36.6], [6.12, 0.66, 36.6], [1.65, 14.03, 35.3], [4.86, 14.03, 34.57], [1.65, 14.03, 33.35], [4.86, 0.66, 33.3], [0.38, 0.67, 33.33], [2.92, 0.67, 33.33], [4.86, 14.03, 32.04], [1.65, 14.03, 31.39], [4.86, 14.01, 30.1], [1.65, 0.67, 30.08], [3.59, 0.66, 30.1], [6.12, 0.65, 30.07], [1.69, 14.02, 28.81], [4.78, 13.92, 28.16], [1.57, 13.93, 26.85], [4.79, 0.59, 26.94], [0.31, 0.59, 26.91], [2.81, 0.58, 26.75], [4.92, 13.9, 25.72]], "largest_force_eV_per_A": 0.049}, "notes_on_the_results": {"warnings": ["Y₃TaO₇'s bare levels, and so the dipole, are those of its partly filled plane, and may be far from a real surface's. So may the line-up, where the crystals hardly bond.", "The joined cell has rearranged, moving an atom of O in Y₃TaO₇ by 1.9 Å, and another search could end elsewhere."]}, "run_times": ["structure search with the learned potential PET-MAD and D3 (252 atoms): 908 s on 16 vCPUs (AMD EPYC).", "r²SCAN+rVV10 potentials and edges of a bulk crystal in our DFT code (22 atoms): 15 s on 16 vCPUs (AMD EPYC).", "HSE06 band edges of a bulk crystal in our DFT code (22 atoms): 13 s on 60 vCPUs (AMD EPYC).", "r²SCAN+rVV10 relaxation of a slab in our DFT code, 5 runs (120 to 252 atoms): 142 to 2,682 s each on 16 vCPUs (AMD EPYC).", "r²SCAN+rVV10 single point of a slab in our DFT code, 2 runs (252 atoms): 466 to 521 s each on 60 vCPUs (AMD EPYC, Intel Xeon).", "r²SCAN+rVV10 single point of a slab in our DFT code, 3 runs (120 to 132 atoms): 114 to 140 s each on 16 vCPUs (AMD EPYC, Intel Xeon)."]}